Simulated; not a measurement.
{"property": "structure and energy of a dislocation's core", "host": "GaSb", "host_structure": "zinc-blende", "dislocation": "Frank partial of interstitial type", "burgers_vector": "1/3⟨111⟩, 3.54 Å long", "line": "⟨110⟩", "fault_plane": "{111}", "form": "a bonding that a classical potential proposed", "series": "The Frank partial of interstitial type by host and by form, and the dislocations of GaSb.", "cell": "A periodic cell of 312 atoms, 8.7 Å long along the line, has two straight dislocations of opposite sign, joined by a ribbon of extrinsic stacking fault. Each lies 22 Å from the nearest other, and the cell was strained to cancel its mean stress, except along the line. The two cores are chemically unlike, and can carry opposite charges, which shifts each one's electrostatic potential.", "method": "Plane-wave PAW DFT, at 0 K, with no vibrations or spin–orbit coupling. Every run has a cutoff of 330 eV (the middle of its fade, and below the program's default for many elements), with the DFT code's larger frozen core for Sb, and Gaussian smearing of 0.01 eV. r²SCAN relaxed the structures, at its own lattice. The values in HSE06 and a dielectric-dependent r²SCAN hybrid (6.4% exact exchange, which is 1/ε∞ in r²SCAN) are single points on those. Each supercell's energy follows the DFT code's search for lower electronic states, magnetic ones included. Forces are under 0.005 eV/Å on a 1×1×2 k-mesh that is shifted by a quarter step. The final energies and bands are on Γ-centred meshes, of 1×1×6 in r²SCAN, and 1×1×4 in HSE06 and the dielectric-dependent r²SCAN hybrid.", "search": "Classical potentials, fitted to other crystals of this sort or to this one, relaxed 7854 starts from elasticity, some after heating. DFT relaxed 3 of their low or well-known forms. The learned potential PET-MAD then relaxed 160 random leaps from the lowest, and DFT relaxed 2 of its other forms. Only neutral, stoichiometric cells of this period were tried.", "definition": "Energies are for each Å of one dislocation, as the mean of the two. The excess is over the same atoms in the perfect crystal, and depends on this cell. The core's energy is that less the array's anisotropic elastic energy and the fault's, such that a lone dipole of width d along x has 2 E_core + 2 K ln(d/b) + γd. So it depends on the choice of b as the core's radius. The excess volume is the cell's over the crystal's for the same atoms, at the crystal's length along the line.", "known_errors": "This kind of calculation missed its check against measurements. Only 4 of 11 HSE06 level depths were within a factor of 1.5 (median error 61%), and those of partials in CdTe, ZnSe and GaN, which charge each other in these cells, were 680–850% too deep. r²SCAN matched 9 of 11 imaged forms, no better than guessing, missing AlN's edge and GaN's mixed core. Two spacings in CdTe were 1% and 11% too wide. Energies and bond lengths are unchecked. For the lowest forms of 12 partials and Lomer dislocations, a cell with 1.8 times the atoms changed the core's energy by 0.005 eV/Å (2%) on average, and the array's HSE06 gap by 0.05 eV (5%). Split and metallic cores can change several times as much. In 19 random cases, twice as many leaps from another seed found a lower form twice, by up to 0.015 eV/Å (4%), and once missed the first search's, by 0.07 eV/Å (12%). In 58 tests of r²SCAN, PBEsol and RPBE on small cells, these settings gave forces within 0.5% of those at 600 eV with the default cores.", "doubts": ["Some of these results are doubtful; see the notes after them."], "excess_energy_eV_per_ang": {"r²SCAN": 0.836, "HSE06": 0.856, "dielectric-dependent r²SCAN hybrid": 0.869}, "agreement": "They span 0.033 eV/Å, or 4% of their mean size.", "in_r²SCAN": {"core_energy_eV_per_ang": 0.632, "elastic_energy_eV_per_ang": 0.179, "prefactor_K_eV_per_ang": 0.293, "fault_energy_mJ_per_m2": 38, "excess_volume_ang3_per_ang": 1.7, "crystal": {"lattice_ang": {"a": 6.134}, "stiffness_GPa": {"C11": 87, "C12": 37, "C44": 44}}}, "forms": {"starts_that_gave_no_form_of_their_own": {"5/7 ring, with every atom fourfold": "It became like the form: a bonding that a classical potential proposed."}}, "Kohn_Sham_levels": {"about": "In eV above the perfect crystal's valence edge, as the potential at the atoms farthest from the cores places it, and at the mesh's k-points. Each lowest_empty_level includes any fall that r²SCAN finds on a mesh with 3×3 points across the line, which catches valleys away from Γ. They include the shifts from the array's strain and its fault. Where has_gap is false, bands overlap or are partly filled. bands has up to four filled and four empty ones that reach into the gap (in a magnetic cell each is one spin's), each as its lowest and highest level, its filling, and at its end nearest mid-gap its shares within 2.3 bonds of the Ga core and the Sb core (where an even spread gives 0.12).", "r²SCAN": {"crystal's_gap": 0.42, "highest_filled_level": 0.12, "lowest_empty_level": 0.15, "has_gap": true}, "HSE06": {"crystal's_gap": 0.78, "highest_filled_level": 0.24, "lowest_empty_level": 0.35, "has_gap": false, "sum_of_the_moments'_sizes_muB": 0.51, "bands": [[-0.02, 0.06, 1.0, 0.76, 0.0], [0.0, 0.14, 1.0, 0.77, 0.0], [0.07, 0.35, 0.75, 0.78, 0.0], [0.24, 0.55, 0.25, 0.0, 0.8], [0.38, 0.65, 0.0, 0.0, 0.81], [0.58, 0.96, 0.0, 0.21, 0.3], [0.6, 0.97, 0.0, 0.2, 0.33]]}, "dielectric-dependent r²SCAN hybrid": {"crystal's_gap": 0.7, "highest_filled_level": 0.17, "lowest_empty_level": 0.34, "has_gap": true, "sum_of_the_moments'_sizes_muB": 0.53}}, "structure_in_r²SCAN": {"about": "z is along the line, and y normal to {111}. The atoms nearest to a core are given as element, x, y and z in Å from its middle, and Löwdin charge in e (less the cell's mean). Atoms count as bonded within 1.2 times the crystal's bond, and like ones that share no unlike neighbour within 1.22 times their covalent radii's sum and 1.4 bonds (1.5 if both lack a neighbour). A core is named after the element of most of its oddly bonded atoms.", "cell_ang": [[22.57, -22.95, -0.04], [22.79, 22.95, -0.19], [0.0, 0.0, 8.67]], "Ga core": {"period_ang": 8.67, "in_8.67_ang_of_line": {"rings_of_3_4_5_or_7_atoms": {"5": 4, "7": 6}, "atoms_without_their_four_usual_neighbours": {"Ga bonded to 2 Ga and 2 Sb": 4}}, "shortest_and_longest_bonds_ang": {"Ga–Sb": [2.57, 2.86], "Ga–Ga": [2.52, 2.63]}, "least_and_greatest_bond_angle_deg": [80, 137], "least_and_greatest_Voronoi_volume_percent_over_the_crystal's": [-11.4, 8.7], "electron's_potential_energy_around_it_over_the_far_atoms'_eV": 0.06, "atoms": ["Ga 0.36 -0.40 8.18 -0.11", "Ga 0.30 -0.46 3.73 -0.14", "Ga 0.71 0.85 5.89 -0.16", "Ga 0.82 0.89 1.67 -0.19", "Sb -1.82 -1.52 6.92 0.21", "Sb -1.89 -1.56 2.60 0.19", "Ga -3.03 -0.39 0.38 -0.18", "Ga -3.07 -0.39 4.71 -0.17", "Sb 2.05 -2.48 4.21 0.18", "Sb 2.05 -2.49 8.57 0.18", "Sb 3.33 0.62 6.37 0.25", "Sb 3.41 0.64 2.01 0.24", "Sb 0.68 3.45 6.44 0.22", "Sb 0.70 3.48 2.10 0.23", "Sb -2.95 2.46 0.12 0.19", "Sb -2.95 2.46 4.45 0.19", "Ga 3.41 -1.96 6.39 -0.23", "Ga 3.44 -1.94 2.05 -0.23", "Ga -0.69 4.05 8.64 -0.19", "Ga -0.69 4.06 4.30 -0.19", "Ga -1.87 -4.30 6.76 -0.20", "Ga -1.89 -4.32 2.43 -0.20", "Ga 4.47 1.53 4.21 -0.24", "Ga 4.50 1.53 8.51 -0.24"]}, "Sb core": {"period_ang": 8.67, "in_8.67_ang_of_line": {"rings_of_3_4_5_or_7_atoms": {"4": 2, "5": 4, "7": 9}, "atoms_without_their_four_usual_neighbours": {"Ga bonded to 5 Sb": 1, "Sb bonded to 2 Ga and 2 Sb": 3, "Sb bonded to 3 Ga and 2 Sb": 1}}, "shortest_and_longest_bonds_ang": {"Ga–Sb": [2.56, 3.18], "Sb–Sb": [2.9, 2.99]}, "least_and_greatest_bond_angle_deg": [71, 146], "least_and_greatest_Voronoi_volume_percent_over_the_crystal's": [-10.9, 11.2], "electron's_potential_energy_around_it_over_the_far_atoms'_eV": 0.02, "atoms": ["Sb -0.98 0.38 4.28 0.22", "Sb -1.10 0.26 8.61 0.15", "Ga 1.08 0.86 6.38 -0.25", "Ga 1.09 0.87 2.21 -0.25", "Sb 2.36 -0.23 8.63 0.21", "Sb -1.87 -1.49 2.13 0.16", "Sb -1.88 -1.49 6.43 0.16", "Sb 2.50 -0.28 4.29 0.18", "Ga -3.16 1.93 4.28 -0.27", "Ga -3.21 1.90 8.62 -0.27", "Ga 2.23 -3.04 8.63 -0.19", "Ga 2.25 -3.07 4.29 -0.19", "Sb 1.03 3.67 2.12 0.19", "Sb 1.03 3.67 6.45 0.19", "Ga -1.57 -4.12 2.11 -0.23", "Ga -1.57 -4.12 6.48 -0.23", "Sb -0.15 -4.58 4.29 0.19", "Ga -4.43 -1.16 2.12 -0.26", "Ga -4.44 -1.16 6.45 -0.26", "Sb -0.13 -4.60 8.63 0.19", "Sb -4.52 1.40 2.13 0.24", "Sb -4.53 1.40 6.43 0.24", "Ga -0.13 4.81 8.62 -0.21", "Ga -0.12 4.82 4.28 -0.21", "Ga 4.89 0.62 8.62 -0.23", "Ga 4.99 0.64 4.29 -0.22"]}}, "notes_on_the_results": {"doubts": ["In r²SCAN this cell has little or no gap, so its energy and structure may depend on the few k-points along the line, and a hybrid's gap or moments there can be false.", "The DFT code warned of gap_may_close in the dielectric-dependent r²SCAN hybrid."]}, "run_times": ["r²SCAN relaxations of a clean dipole's atoms and cell, in the DFT code, 3 runs (312 atoms): 77 to 101 s each on one H200.", "r²SCAN band edges of a clean dipole, in the DFT code, 2 runs (312 atoms): 153 to 161 s each on 16 vCPUs (AMD EPYC).", "r²SCAN band edges of a clean dipole, in the DFT code (312 atoms): 59 s on one H100.", "r²SCAN single point of a clean dipole, with a search for lower electronic states, in the DFT code (312 atoms): 70 s on one H100.", "HSE06 single point of a clean dipole, with a search for lower electronic states, in the DFT code (312 atoms): 146 s on one H200.", "dielectric-dependent r²SCAN hybrid single point of a clean dipole, with a search for lower electronic states, in the DFT code (312 atoms): 171 s on one H200.", "r²SCAN relaxations of the stacking fault alone, in the DFT code (14 atoms): 99 s on 8 vCPUs (AMD EPYC).", "a search for other forms of the cores, with the learned potential PET-MAD (312 atoms): 766 s on 16 vCPUs (AMD EPYC).", "r²SCAN single point of the perfect supercell, with a search for lower electronic states, in the DFT code (288 atoms): 39 s on one H100.", "HSE06 single point of the perfect supercell, with a search for lower electronic states, in the DFT code (288 atoms): 43 s on one H200.", "dielectric-dependent r²SCAN hybrid single point of the perfect supercell, with a search for lower electronic states, in the DFT code (288 atoms): 51 s on one H200.", "r²SCAN relaxations of a clean dipole's atoms and cell, in the DFT code, 2 runs (312 atoms): 93 to 96 s each on one H100."]}